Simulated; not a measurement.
{"formula": "La8In3Sn", "space_group": "Pmmn", "property": "orbital make-up of the electronic states", "method": {"name": "r²SCAN, with Löwdin's projections of the states", "program": "our DFT code", "known_error": "In our tests on 61 crystals, our DFT code and VASP agreed within 0.05 eV on a centre and 1 point on a share nine times in ten, but another choice of orbitals often changes a share by 10 to 60% of itself, and typically moves a centre by 0.1 eV, or by 0.3 for an early metal's d and 0.7 for a metal's p."}, "notes": ["Our DFT code projects the states on free atoms' orbitals, made orthogonal by Löwdin's method, and our own script averages over energy, so counts and shares are approximate.", "A shell's centre is the mean energy of the middle 80% of its filled states, over all its element's atoms, and its marks are the means around their 10% and 90% points. Its count includes its share of the bonds, so a formally empty shell has one too.", "Energies are from the Fermi level, and states are counted down to −12 eV, or −17 for La 5d, In 5s, In 5p, Sn 5s and Sn 5p. A shell may have gaps between its marks, so its centre is a mean and needn't be a level. Weight in a distant band can pull a mark far out, and the centre too.", "Densities of states are of both spins, and are converged to about 5%, except beside narrow peaks and in dips. Those at the Fermi level are averaged over about 0.1 eV, so beside a steep edge they take in its tail.", "The rest of the states lies in shells that aren't named, such as most elements' outer s, or in no orbital, as between the atoms. Most metals' empty p shells aren't projected on, so their neighbours' counts and shares take in part of that weight.", "The d shell of La is wide enough to take in part of the neighbours' states, so its weight in the filled states and at the Fermi level can be too high.", "The f shell of La is empty in the free atom, so its count is mixed in from other states, and its weight in the filled states and at the Fermi level depends much on the projection.", "These states are calculated without spin–orbit coupling, which would split In 5p and Sn 5p.", "The remaining notes are on the crystal's structure and ground state.", "r²SCAN can give a metal moments that are too large, or that the real one lacks, and can choose the wrong order."], "structure": {"origin_choice": 2, "cell": {"a": 7.069, "b": 11.326, "c": 19.811}, "sites": [["La", "2a", 0.25, 0.25, 0.0779], ["La", "2a", 0.25, 0.25, 0.5784], ["La", "2b", 0.25, 0.75, 0.0898], ["La", "2b", 0.25, 0.75, 0.5911], ["La", "4c", 0, 0, 0], ["La", "4d", 0, 0, 0.5], ["La", "4e", 0.25, 0.5103, 0.8328], ["La", "4e", 0.25, 0.5117, 0.3327], ["La", "4f", 0.026, 0.25, 0.7509], ["La", "4f", 0.028, 0.25, 0.2497], ["In", "2a", 0.25, 0.25, 0.4121], ["In", "2b", 0.25, 0.75, 0.9235], ["In", "4e", 0.25, 0.0045, 0.1666], ["In", "4e", 0.25, 0.0051, 0.667], ["Sn", "2a", 0.25, 0.25, 0.9122], ["Sn", "2b", 0.25, 0.75, 0.4251]], "relaxed_in": "r²SCAN", "starting_structure": "a guess, made by putting other elements into another crystal's structure, and relaxing or resizing it with learned potentials"}, "values": {"filled_shells": {"La 5d": {"electrons_per_atom": 2.2, "centre_eV": -1.24, "lower_mark_eV": -4.0, "upper_mark_eV": -0.3}, "La 4f": {"electrons_per_atom": 0.1, "centre_eV": -0.82, "lower_mark_eV": -2.5, "upper_mark_eV": -0.2}, "In 5s": {"electrons_per_atom": 1.2, "centre_eV": -5.15, "lower_mark_eV": -5.5, "upper_mark_eV": -4.3}, "In 5p": {"electrons_per_atom": 2.2, "centre_eV": -1.13, "lower_mark_eV": -2.1, "upper_mark_eV": -0.4}, "Sn 5s": {"electrons_per_atom": 1.4, "centre_eV": -7.01, "lower_mark_eV": -7.2, "upper_mark_eV": -6.4}, "Sn 5p": {"electrons_per_atom": 2.9, "centre_eV": -1.73, "lower_mark_eV": -2.5, "upper_mark_eV": -0.8}}, "states_at_the_fermi_level_per_eV_per_atom": 0.74, "mean_states_per_eV_per_atom_in_ranges_from_the_fermi_level": {"−1.5 to 0 eV": 1.08, "−0.3 to 0 eV": 0.82, "0 to 0.3 eV": 0.73, "0 to 1.5 eV": 1.17}, "shares_at_the_fermi_level_percent": {"La 5d": 72, "In 5p": 12, "La 4f": 8, "Sn 5p": 2, "In 5s": 1, "the rest": 5}, "states_at_the_fermi_level_per_eV_per_atom_of_its_element": {"La 5d": 0.8, "La 4f": 0.088, "In 5s": 0.019, "In 5p": 0.36, "Sn 5s": 0.008, "Sn 5p": 0.13}}, "ground_state": {"method": "r²SCAN", "program": "our DFT code", "energy_above_hull_meV_per_atom": 2, "magnetic_order": "ferromagnetic"}, "notes_on_the_results": {"notes": ["Within 1.5 eV of the Fermi level the density of states, per eV and atom and averaged over about 0.1 eV, is highest (2.16) at the upper end of that range. Within 1.5 eV of the Fermi level it is lowest (0.73) at +0.10 eV.", "The remaining notes are on the crystal's structure and ground state.", "The crystal's relaxation began in space group Cmc2_1 with 24 atoms in the primitive cell, and didn't keep that symmetry."]}, "run_times": {"this_property": ["Our DFT code, r²SCAN single point with density of states (48 atoms, 60 k-points, 240-point k-mesh for the density of states, spin-polarised): 1.9 h on 16 vCPUs (AMD EPYC)."]}}